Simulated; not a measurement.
{"material": "Fm-3m HfO₂(110) on Amm2 BaTiO₃(010)", "family": "junctions of semiconductors and insulators", "design": {"substrate": "BaTiO3 Amm2", "film": "HfO2 Fm-3m", "fit": 1}, "method": "One abrupt interface between two stoichiometric slabs in vacuum, at 0 K, with the film strained to the substrate. Indices are on the axes of each space group's standard setting. Each crystal was relaxed beforehand in r²SCAN+rVV10 in VASP. The learned potential PET-MAD ranked its faces and endings, and with D3 chose the arrangement, and but for magnetic metals and some other magnets set the film's thinning and inner displacements and each slab's far face, which DFT holds as they are. r²SCAN+rVV10 in our DFT code (PAW, 480 eV, dipole correction) relaxed up to 6 Å on each side of the interface, and the same atoms of each slab alone, for up to three pairs of endings. The values are those of the pair with the highest work of separation less the cost of its two cuts, which is the potential's less what the bare slabs gain in DFT. Band edges are those of the unstrained bulk crystals in HSE06, plus any spin–orbit shift from r²SCAN in VASP, lined up by the atoms' potentials in each slab's middle, and followed to the interface along any field there.", "check_against_measurements": {"summary": "The valence offsets were compared with published measurements on 103 pairs, whatever face was measured, and the conduction offsets on 40, many of them derived from measured gaps. They were 0.91 and 0.93 eV off (root mean square). Half of the valence offsets were within 0.38 eV, but 19 missed by over 1 eV, and the worst by 3.9 eV. Sorted afterwards, those with a face that is said to be made neutral by a partly filled plane, or with a warning of a field, did no better than predicting no change, and those with a gap of over 6 eV were about 1.2 eV off. The work and the dipole are unchecked. About a fifth of the library was added after this comparison: most of its magnets, ordered alloys and semimetals, every crystal of over 24 atoms, and those with Pr, Nd or a noble gas.", "properties": {"valence offset": {"bar": "missed, with a mean error in a change of 0.92 eV, against a bar of 0.35 and 1.76 for predicting no change", "least_change_taken_as_resolved": "0.95 eV"}, "conduction offset": {"bar": "missed, with a mean error in a change of 0.70 eV, against a bar of 0.35 and 1.42 for predicting no change", "least_change_taken_as_resolved": "0.95 eV"}}}, "known_limit": "Our DFT code often warns that a k-mesh, which is shifted off Γ, lacks the crystal's symmetry. For 107 bulk crystals with that warning, the HSE06 gaps were within 0.1 eV of VASP's. Its effect on the slabs is untested.", "warnings": ["Nothing tests how far the two crystals would react in time, or whether this interface could be grown. Other faces, endings or oxygen contents can give very different values."], "caution": "Some of these results are doubtful; see the notes after them.", "substrate": {"formula": "BaTiO3", "space_group": "Amm2", "lattice_lengths_A": [3.972, 5.668, 5.683], "face": "(010)", "cells_in_the_ending": 1, "outer_planes_before_relaxing": "O, BaTiO at 1.4 Å, O₂ at 2.8 Å (the cut goes through a plane of O₂, and leaves it partly filled, with O)", "on_the_relaxed_bare_face": "each element's outermost atom lies at a depth of 0.0 Å for O, 1.1 Å for Ba and 1.2 Å for Ti", "hse06_gap_eV": 3.52, "r2scan_rvv10_gap_without_spin_orbit_coupling_eV": 2.44, "spin_orbit_coupling_included": true, "bare_ionisation_energy_eV": 6.99, "bare_electron_affinity_eV": 3.47}, "film": {"formula": "HfO2", "space_group": "Fm-3m", "lattice_lengths_A": [5.038, 5.038, 5.038], "face": "(110)", "cells_in_the_ending": 1, "outer_planes_before_relaxing": "HfO₂, HfO₂ at 1.8 Å", "on_the_relaxed_bare_face": "each element's outermost atom lies at a depth of 0.0 Å for O and 0.8 Å for Hf", "note": "The lattice lengths are the unstrained crystal's, and the bare levels the strained film's.", "hse06_gap_eV": 5.43, "r2scan_rvv10_gap_without_spin_orbit_coupling_eV": 4.29, "spin_orbit_coupling_included": true, "bare_ionisation_energy_eV": 7.36, "bare_electron_affinity_eV": 1.93}, "fit": "4 cells of HfO₂(110) on 3 of BaTiO₃(010), with [1-10] along [10-1], in 67.7 Å² and 237 atoms; the film is strained by −2.3% and −3.5% in the plane and +2.7% along its normal", "values": {"valence_offset_eV": 0.37, "conduction_offset_eV": 2.29, "work_of_separation_J_per_m2": 1.96, "shortest_distance_across_A": 1.92, "interface_dipole_eV": 0.75, "alignment": "staggered (type II), with the lower conduction edge in BaTiO₃ and the higher valence edge in HfO₂"}, "standard_errors": {}, "definitions": {"valence_offset_eV": "The film's valence edge less the substrate's.", "conduction_offset_eV": "The film's conduction edge less the substrate's.", "work_of_separation_J_per_m2": "The energy to part the interface into two relaxed slabs, with the film still strained.", "shortest_distance_across_A": "The shortest distance between an atom of the substrate and one of the film.", "interface_dipole_eV": "How far joining raises the film's levels against the substrate's, from where a common vacuum level puts them."}, "search": ["the learned potential PET-MAD, with D3's dispersion, relaxed 32 placings, and has a work of separation of 2.01 J/m² for this one", "BaTiO₃ ends, before relaxing and in one cell of its face, in O, BaTiO at 1.4 Å, O₂ at 2.8 Å (the cut goes through a plane of O₂, and leaves it partly filled, with O)", "HfO₂ ends, before relaxing and in one cell of its face, in HfO₂, HfO₂ at 1.8 Å"], "other_endings": [], "bonding": "shortest distance across 1.92 Å (O–Ti, the film's atom first); contacts within 1.17 times their covalent radii and 0.7 Å of both atoms' shortest: O–Ti 1.5 per nm² at 1.92 Å, Hf–O 4.4 per nm² at 2.04–2.07 Å, O–Ba 5.9 per nm² at 3.03–3.25 Å", "structure": {"cell_A": [[3.972, 5.683, 0.0], [-7.943, 5.683, 0.0], [0.0, 0.0, 53.76]], "symbols": "O Ba Ti O O O Ba Ti O O O Ba Ti O O O Ba Ti O O O Ba Ti O O O Ba Ti O O O Ba Ti O O O Ba Ti O O O Ba Ti O O O Ba Ti O O O Ba Ti O O O Ba Ti O O O Ba Ti O O O Ba Ti O O O Ba Ti O O O Ba Ti O O O Ba Ti O O O Ba Ti O O O Ba Ti O O O Ba Ti O O O Ba Ti O O Hf O O Hf O O Hf O O Hf O O Hf O O Hf O O Hf O O Hf O O Hf O O Hf O O Hf O O Hf O O Hf O O Hf O O Hf O O Hf O O Hf O O Hf O O Hf O O Hf O O Hf O O Hf O O Hf O O Hf O O Hf O O Hf O O Hf O O Hf O O Hf O O Hf O O Hf O O Hf O O Hf O O Hf O O Hf O O Hf O O Hf O O Hf O O Hf O O Hf O O Hf O O Hf O O Hf O O Hf O O", "substrate_atoms": 105, "positions_from_the_learned_potential_A": [[-1.99, 7.1, 7.03], [-3.97, 5.69, 8.09], [-1.98, 8.31, 8.27], [-3.98, 8.7, 8.19], [-1.99, 7.2, 9.69], [-5.96, 4.43, 9.57], [-3.97, 8.54, 11.07], [-5.95, 5.6, 11.02], [-3.97, 5.75, 11.02], [-5.96, 4.35, 12.44], [-1.99, 7.2, 12.48], [-3.97, 5.69, 13.88], [-1.99, 8.47, 13.88], [-3.97, 8.6, 13.88], [-1.99, 7.2, 15.27], [-5.96, 4.35, 15.32], [-3.97, 8.53, 16.71], [-5.96, 5.62, 16.71], [-3.97, 5.76, 16.71], [-5.96, 4.35, 18.11], [-1.99, 7.2, 18.15], [-3.97, 5.69, 19.55], [-1.99, 8.47, 19.55], [-3.97, 8.6, 19.55], [-1.98, 7.22, 20.95], [-5.95, 4.36, 20.97], [-3.97, 8.55, 22.31], [-6.03, 5.68, 22.3], [-3.94, 5.76, 22.37], [-5.9, 4.35, 23.74], [-2.03, 7.09, 23.94], [-3.86, 5.59, 25.53], [-1.96, 8.73, 25.01], [-4.0, 8.66, 24.96], [-2.24, 9.79, 26.49], [-5.96, 7.1, 7.03], [0.0, 0.01, 8.09], [-5.95, 8.31, 8.27], [-0.0, 3.01, 8.19], [-5.96, 7.2, 9.69], [1.98, 4.43, 9.57], [0.0, 2.85, 11.07], [1.99, 5.6, 11.02], [-0.0, 0.06, 11.02], [1.99, 4.35, 12.44], [-5.96, 7.2, 12.48], [0.0, 0.01, 13.88], [-5.96, 8.47, 13.88], [0.0, 2.92, 13.88], [-5.96, 7.2, 15.27], [1.99, 4.35, 15.32], [0.0, 2.85, 16.71], [1.99, 5.62, 16.71], [0.0, 0.08, 16.71], [1.99, 4.35, 18.11], [-5.96, 7.2, 18.15], [0.0, 0.01, 19.55], [-5.96, 8.47, 19.55], [0.0, 2.92, 19.55], [-5.95, 7.17, 20.94], [2.0, 4.33, 21.03], [-0.04, 2.87, 22.37], [1.93, 5.66, 22.46], [-7.89, 5.73, 22.39], [1.96, 4.4, 23.89], [-5.95, 7.13, 23.75], [0.02, 0.13, 25.48], [-5.82, 8.38, 25.04], [0.02, 2.85, 25.19], [-5.63, 7.31, 26.5], [1.98, 7.1, 7.03], [0.0, 5.69, 8.09], [-1.98, 2.63, 8.27], [-3.98, 3.01, 8.19], [-1.99, 1.51, 9.69], [-1.99, 4.43, 9.57], [-3.97, 2.85, 11.07], [-1.98, 5.6, 11.02], [-0.0, 5.75, 11.02], [-1.99, 4.35, 12.44], [-1.99, 1.51, 12.48], [0.0, 5.69, 13.88], [-1.99, 2.78, 13.88], [-3.97, 2.92, 13.88], [-1.99, 1.51, 15.27], [-1.99, 4.35, 15.32], [-3.97, 2.85, 16.71], [-1.99, 5.62, 16.71], [-0.0, 5.76, 16.71], [-1.99, 4.35, 18.11], [-1.99, 1.51, 18.15], [0.0, 5.69, 19.55], [-1.99, 2.78, 19.55], [-3.97, 2.92, 19.55], [-1.97, 1.51, 20.92], [-1.98, 4.36, 21.01], [-3.95, 2.83, 22.36], [-2.09, 5.63, 22.44], [0.03, 5.75, 22.41], [-2.01, 4.32, 23.79], [-1.95, 1.48, 23.75], [-0.04, 5.73, 25.17], [-1.88, 2.82, 25.27], [-0.09, 8.59, 25.17], [1.79, 7.08, 26.44], [-4.96, 7.17, 46.47], [-4.97, 5.05, 46.72], [-2.96, 3.6, 46.73], [-3.97, 4.33, 45.01], [-1.98, 5.04, 44.85], [-2.0, 9.31, 44.84], [-2.97, 10.01, 42.96], [-4.93, 5.03, 43.02], [-2.98, 3.62, 43.02], [-3.97, 4.33, 41.19], [0.02, 7.87, 41.19], [-3.99, 6.47, 41.19], [-2.98, 10.01, 39.36], [-4.94, 5.03, 39.36], [-3.0, 3.63, 39.36], [-3.97, 4.33, 37.53], [0.02, 7.87, 37.53], [-2.0, 9.31, 37.53], [-2.98, 10.01, 35.7], [-4.94, 5.03, 35.7], [-3.0, 3.63, 35.7], [-3.97, 4.33, 33.87], [0.02, 7.87, 33.87], [-2.0, 9.31, 33.87], [-3.03, 9.98, 32.1], [-5.03, 5.03, 31.99], [-3.02, 3.68, 32.05], [-4.02, 4.38, 30.3], [0.24, 8.02, 29.88], [-1.97, 9.1, 30.17], [-2.81, 9.89, 28.46], [-4.69, 5.01, 28.44], [-1.84, 4.18, 26.62], [-0.99, 4.33, 46.47], [-1.0, 2.21, 46.72], [-6.94, 6.44, 46.73], [-0.0, 1.49, 45.01], [-5.95, 7.89, 44.85], [1.97, 6.47, 44.84], [1.0, 7.17, 42.96], [-0.96, 2.19, 43.02], [-6.96, 6.46, 43.02], [0.0, 1.49, 41.19], [-3.95, 10.72, 41.19], [-0.02, 3.63, 41.19], [1.0, 7.17, 39.36], [-0.97, 2.19, 39.36], [-6.97, 6.47, 39.36], [0.0, 1.49, 37.53], [-3.95, 10.72, 37.53], [1.97, 6.47, 37.53], [1.0, 7.17, 35.7], [-0.97, 2.19, 35.7], [-6.97, 6.47, 35.7], [0.0, 1.49, 33.87], [-3.95, 10.72, 33.87], [1.97, 6.47, 33.87], [0.98, 7.15, 32.04], [-1.05, 2.2, 31.93], [-7.0, 6.54, 32.09], [0.02, 1.4, 30.17], [-3.84, 10.68, 30.32], [1.95, 6.23, 30.19], [1.18, 6.88, 28.39], [-1.08, 2.3, 28.62], [-7.05, 6.23, 28.35], [-2.98, 10.02, 46.47], [-2.98, 7.9, 46.72], [-0.98, 6.44, 46.73], [-1.99, 7.18, 45.01], [0.01, 7.89, 44.85], [-3.99, 6.47, 44.84], [-4.96, 7.17, 42.96], [-2.94, 7.87, 43.02], [-1.0, 6.46, 43.02], [-1.98, 7.17, 41.19], [-1.96, 5.03, 41.19], [-2.0, 9.31, 41.19], [-4.96, 7.17, 39.36], [-2.95, 7.87, 39.36], [-1.01, 6.47, 39.36], [-1.98, 7.17, 37.53], [-1.96, 5.03, 37.53], [-3.99, 6.47, 37.53], [-4.96, 7.17, 35.7], [-2.95, 7.87, 35.7], [-1.01, 6.47, 35.7], [-1.98, 7.17, 33.87], [-1.96, 5.03, 33.87], [-3.99, 6.47, 33.87], [-4.94, 7.18, 32.08], [-3.03, 7.96, 32.24], [-1.06, 6.49, 31.76], [-1.87, 7.05, 29.8], [-2.04, 4.86, 29.87], [-3.83, 6.53, 30.34], [-4.97, 7.1, 28.45], [-2.99, 7.59, 28.14], [-0.8, 6.41, 28.16], [0.99, 7.17, 46.47], [0.99, 5.05, 46.72], [-4.95, 9.29, 46.73], [1.99, 4.33, 45.01], [-3.96, 10.73, 44.85], [-0.02, 3.63, 44.84], [-0.99, 4.33, 42.96], [1.03, 5.03, 43.02], [-4.97, 9.3, 43.02], [1.99, 4.33, 41.19], [-5.93, 7.87, 41.19], [1.97, 6.47, 41.19], [-0.99, 4.33, 39.36], [1.02, 5.03, 39.36], [-4.98, 9.31, 39.36], [1.99, 4.33, 37.53], [-5.93, 7.87, 37.53], [-0.02, 3.63, 37.53], [-0.99, 4.33, 35.7], [1.02, 5.03, 35.7], [-4.98, 9.31, 35.7], [1.99, 4.33, 33.87], [-5.93, 7.87, 33.87], [-0.02, 3.63, 33.87], [-0.94, 4.32, 32.03], [0.94, 5.12, 32.23], [-5.1, 9.3, 31.97], [2.15, 4.19, 30.05], [-5.95, 7.73, 30.13], [0.15, 3.72, 30.28], [-0.8, 4.28, 28.39], [1.12, 4.84, 28.11], [-4.76, 9.25, 28.44]], "relaxed_positions_A": [[-1.99, 7.1, 7.03], [-3.97, 5.69, 8.09], [-1.98, 8.31, 8.27], [-3.98, 8.7, 8.19], [-1.99, 7.2, 9.69], [-5.96, 4.43, 9.57], [-3.97, 8.54, 11.07], [-5.95, 5.6, 11.02], [-3.97, 5.75, 11.02], [-5.96, 4.35, 12.44], [-1.99, 7.2, 12.48], [-3.97, 5.69, 13.88], [-1.99, 8.47, 13.88], [-3.97, 8.6, 13.88], [-1.99, 7.2, 15.27], [-5.96, 4.35, 15.32], [-3.97, 8.53, 16.71], [-5.96, 5.62, 16.71], [-3.97, 5.76, 16.71], [-5.96, 4.35, 18.11], [-1.99, 7.2, 18.15], [-3.97, 5.69, 19.55], [-1.99, 8.47, 19.55], [-3.97, 8.6, 19.55], [-1.98, 7.22, 20.95], [-5.95, 4.36, 20.97], [-3.97, 8.55, 22.32], [-6.01, 5.67, 22.3], [-3.95, 5.75, 22.36], [-5.9, 4.35, 23.74], [-2.02, 7.09, 23.93], [-3.87, 5.6, 25.5], [-1.96, 8.73, 25.01], [-4.0, 8.65, 24.97], [-2.24, 9.8, 26.48], [-5.96, 7.1, 7.03], [0.0, 0.01, 8.09], [-5.95, 8.31, 8.27], [-0.0, 3.01, 8.19], [-5.96, 7.2, 9.69], [1.98, 4.43, 9.57], [0.0, 2.85, 11.07], [1.99, 5.6, 11.02], [-0.0, 0.06, 11.02], [1.99, 4.35, 12.44], [-5.96, 7.2, 12.48], [0.0, 0.01, 13.88], [-5.96, 8.47, 13.88], [0.0, 2.92, 13.88], [-5.96, 7.2, 15.27], [1.99, 4.35, 15.32], [0.0, 2.85, 16.71], [1.99, 5.62, 16.71], [0.0, 0.08, 16.71], [1.99, 4.35, 18.11], [-5.96, 7.2, 18.15], [0.0, 0.01, 19.55], [-5.96, 8.47, 19.55], [0.0, 2.92, 19.55], [-5.95, 7.16, 20.94], [2.0, 4.33, 21.02], [-0.03, 2.87, 22.37], [1.93, 5.67, 22.46], [-7.89, 5.73, 22.39], [1.97, 4.4, 23.89], [-5.95, 7.13, 23.75], [0.01, 0.12, 25.45], [-5.84, 8.38, 25.04], [0.02, 2.86, 25.18], [-5.64, 7.3, 26.49], [1.98, 7.1, 7.03], [0.0, 5.69, 8.09], [-1.98, 2.63, 8.27], [-3.98, 3.01, 8.19], [-1.99, 1.51, 9.69], [-1.99, 4.43, 9.57], [-3.97, 2.85, 11.07], [-1.98, 5.6, 11.02], [-0.0, 5.75, 11.02], [-1.99, 4.35, 12.44], [-1.99, 1.51, 12.48], [0.0, 5.69, 13.88], [-1.99, 2.78, 13.88], [-3.97, 2.92, 13.88], [-1.99, 1.51, 15.27], [-1.99, 4.35, 15.32], [-3.97, 2.85, 16.71], [-1.99, 5.62, 16.71], [0.0, 5.76, 16.71], [-1.99, 4.35, 18.11], [-1.99, 1.51, 18.15], [0.0, 5.69, 19.55], [-1.99, 2.78, 19.55], [-3.97, 2.92, 19.55], [-1.97, 1.51, 20.92], [-1.98, 4.36, 21.0], [-3.95, 2.84, 22.36], [-2.08, 5.63, 22.44], [0.03, 5.75, 22.41], [-2.01, 4.32, 23.79], [-1.95, 1.48, 23.74], [-0.04, 5.73, 25.18], [-1.9, 2.82, 25.28], [-0.08, 8.58, 25.17], [1.79, 7.08, 26.44], [-4.97, 7.17, 46.47], [-4.97, 5.05, 46.73], [-2.97, 3.6, 46.73], [-3.98, 4.33, 45.01], [-1.98, 5.04, 44.85], [-2.01, 9.31, 44.85], [-2.98, 10.01, 42.96], [-4.94, 5.03, 43.03], [-2.99, 3.62, 43.03], [-3.97, 4.33, 41.19], [0.02, 7.87, 41.2], [-3.99, 6.47, 41.19], [-2.98, 10.01, 39.37], [-4.95, 5.03, 39.37], [-3.0, 3.63, 39.37], [-3.97, 4.33, 37.54], [0.02, 7.87, 37.54], [-2.01, 9.31, 37.54], [-2.98, 10.01, 35.71], [-4.95, 5.03, 35.71], [-3.0, 3.63, 35.71], [-3.97, 4.33, 33.88], [0.02, 7.87, 33.88], [-2.01, 9.31, 33.88], [-3.04, 9.98, 32.11], [-5.06, 5.04, 31.99], [-3.04, 3.69, 32.06], [-4.04, 4.38, 30.3], [0.25, 8.01, 29.91], [-1.98, 9.09, 30.16], [-2.8, 9.89, 28.44], [-4.7, 5.0, 28.45], [-1.83, 4.19, 26.62], [-1.0, 4.33, 46.47], [-1.0, 2.21, 46.73], [-6.94, 6.44, 46.73], [-0.01, 1.49, 45.01], [-5.95, 7.89, 44.85], [1.96, 6.47, 44.85], [0.99, 7.17, 42.96], [-0.96, 2.18, 43.03], [-6.96, 6.46, 43.03], [-0.0, 1.49, 41.19], [-3.95, 10.71, 41.2], [-0.02, 3.63, 41.19], [0.99, 7.17, 39.37], [-0.97, 2.19, 39.37], [-6.97, 6.47, 39.37], [-0.0, 1.49, 37.54], [-3.95, 10.71, 37.54], [1.96, 6.47, 37.54], [0.99, 7.17, 35.71], [-0.97, 2.19, 35.71], [-6.97, 6.47, 35.71], [-0.0, 1.49, 33.88], [-3.95, 10.71, 33.88], [1.96, 6.47, 33.88], [0.96, 7.16, 32.02], [-1.07, 2.21, 31.91], [-7.02, 6.55, 32.09], [0.01, 1.4, 30.17], [-3.83, 10.68, 30.31], [1.95, 6.21, 30.19], [1.18, 6.87, 28.4], [-1.09, 2.31, 28.64], [-7.08, 6.22, 28.33], [-2.98, 10.01, 46.47], [-2.99, 7.89, 46.73], [-0.98, 6.44, 46.73], [-1.99, 7.17, 45.01], [0.0, 7.89, 44.85], [-3.99, 6.47, 44.85], [-4.96, 7.17, 42.96], [-2.95, 7.87, 43.03], [-1.0, 6.46, 43.03], [-1.99, 7.17, 41.19], [-1.97, 5.03, 41.2], [-2.01, 9.31, 41.19], [-4.97, 7.17, 39.37], [-2.96, 7.87, 39.37], [-1.02, 6.47, 39.37], [-1.99, 7.17, 37.54], [-1.97, 5.03, 37.54], [-3.99, 6.47, 37.54], [-4.97, 7.17, 35.71], [-2.96, 7.87, 35.71], [-1.02, 6.47, 35.71], [-1.99, 7.17, 33.88], [-1.97, 5.03, 33.88], [-3.99, 6.47, 33.88], [-4.95, 7.18, 32.08], [-3.05, 7.97, 32.23], [-1.09, 6.49, 31.75], [-1.89, 7.04, 29.8], [-2.05, 4.84, 29.87], [-3.84, 6.52, 30.35], [-4.98, 7.1, 28.43], [-2.99, 7.55, 28.11], [-0.79, 6.4, 28.18], [0.99, 7.17, 46.47], [0.98, 5.05, 46.73], [-4.96, 9.28, 46.73], [1.98, 4.33, 45.01], [-3.97, 10.73, 44.85], [-0.02, 3.63, 44.85], [-0.99, 4.33, 42.96], [1.02, 5.03, 43.03], [-4.98, 9.3, 43.03], [1.98, 4.33, 41.19], [-5.94, 7.87, 41.2], [1.96, 6.47, 41.19], [-1.0, 4.33, 39.37], [1.01, 5.03, 39.37], [-4.99, 9.31, 39.37], [1.98, 4.33, 37.54], [-5.94, 7.87, 37.54], [-0.02, 3.63, 37.54], [-1.0, 4.33, 35.71], [1.01, 5.03, 35.71], [-4.99, 9.31, 35.71], [1.98, 4.33, 33.88], [-5.94, 7.87, 33.88], [-0.02, 3.63, 33.88], [-0.95, 4.32, 32.02], [0.92, 5.13, 32.24], [-5.12, 9.3, 31.97], [2.16, 4.18, 30.04], [-5.96, 7.72, 30.12], [0.16, 3.74, 30.29], [-0.8, 4.28, 28.39], [1.13, 4.83, 28.08], [-4.75, 9.23, 28.43]], "largest_force_eV_per_A": 0.013}, "notes_on_the_results": {"warnings": ["BaTiO₃'s bare levels, and so the dipole, are those of its partly filled plane, and may be far from a real surface's. So may the line-up, where the crystals hardly bond.", "In the slab of HfO₂, the elements' potentials have shifted from the bulk's by amounts that differ by 0.33 eV, and their mean places its edges.", "The joined cell has rearranged, moving an atom of O in BaTiO₃ by 2.6 Å and an atom of O in HfO₂ by 2.2 Å, and another search could end elsewhere.", "The crystals have begun to react or mix, and the values include that. These atoms have lost at least half of their shortest bonds to their own crystal, and are bonded to the other: 1 O of HfO₂ (from Hf to Ti)."]}, "run_times": ["structure search with the learned potential PET-MAD and D3 (237 atoms): 1,090 s on 16 vCPUs (AMD EPYC).", "r²SCAN+rVV10 potentials and edges of a bulk crystal in our DFT code, 2 runs (3 to 5 atoms): 7 to 17 s each on 16 vCPUs (Intel Xeon).", "HSE06 band edges of a bulk crystal in our DFT code, 2 runs (3 to 5 atoms): 8 to 19 s each on 16 vCPUs (Intel Xeon).", "r²SCAN+rVV10 relaxation of a slab in our DFT code, 3 runs (105 to 237 atoms): 68 to 742 s each on 16 vCPUs (AMD EPYC, Intel Xeon).", "r²SCAN+rVV10 single point of a slab in our DFT code, 3 runs (105 to 237 atoms): 47 to 647 s each on 16 vCPUs (AMD EPYC)."]}